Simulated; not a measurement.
{"reaction": "Ni(dmap)2 + HCl → Ni(dmap)Cl + Hdmap", "what": "Protolysis in the gas: the Cl of HCl takes the place of dmap on Ni, and that leaves with its H.", "abbreviations": {"Hdmap": "1-dimethylamino-2-propanol, C5H13NO", "dmap": "1-dimethylamino-2-propoxide, C5H12NO"}, "about": "One reaction of two uncharged molecules in the gas. The first is a precursor for atomic layer or chemical vapour deposition, a fragment of one or the product of its earlier exchanges, and the other a co-reactant, etchant, by-product or radical that it may meet. Such reactions run where doses overlap, and are only analogues of those on a surface. The reaction was listed by rule, so the same pair may react faster in another way, and its molecules may never have been made. Each is taken as a monomer, though some, such as BH3 and many of Al's, dimerise. Formulas show which atoms are joined, and no multiple bonds.", "method": {"program": "PySCF 2.15.1, in Gaussian basis sets with density fitting. Elements beyond Kr have scalar-relativistic core potentials, and lighter ones no relativity.", "search": "The learned potential OrbMol-v2 searched each molecule's shapes, conformers and spins. It sought the path from random guesses with the bonds half made, and by drawing the free molecules together, and followed each saddle down on both sides. Isomers of one complex are taken to interconvert freely.", "structures": "The lowest few forms of each molecule and the lowest path's saddles were relaxed in ωB97X-D3(BJ), in def2-TZVP with def2-SVP on C and H. So were that path's intermediates, and the reactants' complex and the deepest one where the potential binds them by over 34 kJ/mol, in one whole spin. That functional also gave the harmonic vibrations (by finite differences), the dipoles, the Mayer bond orders and the Hirshfeld charges, whose free atoms are spherical, spin-restricted Hartree–Fock ones. A structure that is marked as repeated is ωB97X-V's instead, as are its vibrations.", "energies": "Single points on those structures in def2-TZVPD, with no counterpoise correction. ωB97M-V is the main method, and each molecule has the spin that is lowest in it. Open shells are unrestricted, and so is a singlet saddle, pair's complex or molecule with a partly filled d shell, where ωB97X-D3(BJ) finds that lower. Those states were tested for stability only in that functional, from which the others start. The d⁰ molecules of Cr, Ru and Os were tested too, unless a doubt says otherwise, but are taken as open shells only where all four functionals prefer that by 8 kJ/mol or more, since exact exchange favours it. Other singlet molecules are restricted and untested. r²SCAN has no exact exchange, and usually puts barriers too low. Spin–orbit coupling is left out, but for the levels of free O, OH and halogen atoms, which are from separate first-order PBE0 runs in our DFT code.", "thermal_terms": "Ideal gases at 1 bar, of rigid rotors with unscaled harmonic vibrations, each in one conformer. The entropy of modes under about 100 cm⁻¹ is damped by Grimme's formula. All the methods share these terms.", "rates": "Transition-state theory from the free reactants over each saddle, with Eckart's tunnelling. That is in series with their meeting, as hard spheres 5 Å across, and with the products' parting, by detailed balance with such a meeting (or for a single product, with its falling apart at kT/h). They're forward rates, in the limit of high pressure, with any complex in a steady state. An error of 10 kJ/mol changes one eightfold at 300 °C. The shared entropies' error can be tenfold too, and isn't in the spread."}, "known_errors": ["Against measurements on small molecules, ωB97M-V missed three of our five marks. Its reaction enthalpies are off by 7 kJ/mol on average (8%) in 27 cases with no transition metal, which passed, and by 20 (24%) in 14 with one, which missed. Its 16 rates of abstraction are off threefold on average, which passed. Its 12 other rates are off twentyfold, and their changes between like cases by 106%, which missed. The worst are its only two of transition metals: Ti(NMe2)4 with NH3 is ten million times too slow, for no known reason, and Fe(CO)4 with H2, which changes spin, 20,000 times too fast. Its 20 activation energies are off by 7 kJ/mol (42%), which missed. In that order CCSD(T), which lacks that Ti case, is off by 6%, 16%, elevenfold, eightfold and 21%. Four more cases have no calculated rate. Nearly all the rates are of silanes and germanes, and none is of Mo, W, Ru, Rh or Ir, nor of an exchange between centres, a silylation, an addition to an oxo or a transfer of O.", "In 47 random cases with a rate, most of them small, a separate search from other random starts gave one over ten times higher in 1 (2%), by 300,000 times, and over ten times lower in 2.", "DFT refines only the potential's lowest saddle for a stage, unless that fails. "], "molecules": {"Ni(dmap)2": {"spin": "singlet", "other_spins_over_it_kJ_mol": {"triplet": {"ωB97M-V": 12.9, "PW6B95-D3(BJ)": 12.9, "PBE0-D3(BJ)": 5.3, "r²SCAN-D4": 21.1}}, "reacting_bonds": ["Ni–O 1.84 Å, order 0.71; summed over that group's 2 donor atoms, 1.19"], "charges_e": ["Ni +0.17"], "dipole_D": 0.41, "symmetry_number": 2}, "HCl": {"spin": "singlet", "reacting_bonds": ["H–Cl 1.28 Å, order 0.99"], "dipole_D": 1.26, "symmetry_number": 1}, "Ni(dmap)Cl": {"spin": "triplet", "other_spins_over_it_kJ_mol": {"singlet, as one determinant that mixes spins (⟨S²⟩ is 0.76 in ωB97M-V), so the pure spin's gap can be twice this": {"ωB97M-V": 41.2, "PW6B95-D3(BJ)": 34.6, "PBE0-D3(BJ)": 38.3, "r²SCAN-D4": 37.8}}, "reacting_bonds": ["Ni–Cl 2.14 Å, order 0.94"], "charges_e": ["Ni +0.34"], "dipole_D": 5.79, "symmetry_number": 1}, "Hdmap": {"spin": "singlet", "reacting_bonds": ["H–O 0.97 Å, order 0.96"], "dipole_D": 2.67, "symmetry_number": 1}}, "reaction_enthalpy_at_298_K_kJ_mol": {"ωB97M-V": -1.3, "PW6B95-D3(BJ)": -6.1, "PBE0-D3(BJ)": -17.5, "r²SCAN-D4": 8.4, "range": "25.9 kJ/mol, 311% of their mean size", "signs": "differ"}, "of_which_zero_point_kJ_mol": 7.1, "reaction_entropy_at_298_K_J_mol_K": 95.8, "ωB97M-V_reaction_free_energy_at_1_bar_kJ_mol": {"100 °C": -37.0, "200 °C": -46.3, "300 °C": -55.5, "400 °C": -64.5}, "paths": [{"whole_spin": "singlet", "tries": 96, "path": "The lowest found. A lower one may exist.", "stages": [{"no_barrier": "On the potential the free reactants can fall together into an intermediate with no barrier. ωB97X-D3(BJ) single points at 22 places on that approach, from +4 to -93 kJ/mol over those molecules in their lowest spins, show none over 4 kJ/mol, though one between two of them wouldn't show, and that functional and basis tend to bind more than ωB97M-V does."}, {"repeated": "So it was repeated in ωB97X-V, which gave any structure and vibrations here. ", "saddle_between": "an intermediate that of the reacting bonds has only the old Ni–O and the new H–O and the products' complex, by descents on the potential, whose saddle is like this one", "imaginary_mode_cm-1": "83i", "enthalpy_over_the_free_reactants_at_298_K_kJ_mol": {"ωB97M-V": -67.6, "PW6B95-D3(BJ)": -69.2, "PBE0-D3(BJ)": -73.7, "r²SCAN-D4": -57.2, "range": "16.5 kJ/mol, 25% of their mean size", "signs": "agree"}, "of_which_zero_point_kJ_mol": 13.0, "entropy_at_298_K_J_mol_K": -147.1, "parting": ["Ni–N 2.05 Å, order 0.41; summed over that group's 2 donor atoms, 0.76", "H–Cl 1.92 Å, order 0.26"], "forming": ["Ni–Cl 2.78 Å, order 0.30", "H–O 1.01 Å, order 0.78"], "charge_on_the_first_reactants_atoms_e": 0.32, "spin_on_them": -0.01, "structure_Å": "Ni 0.00 0.00 0.00; C -0.80 0.65 -4.12; H -0.22 1.19 -4.89; H -1.68 1.27 -3.85; H -1.17 -0.29 -4.56; C 0.05 0.36 -2.90; H 0.89 -0.29 -3.17; O -0.73 -0.35 -1.91; C 0.56 1.63 -2.23; H -0.30 2.28 -2.02; H 1.25 2.17 -2.91; N 1.23 1.34 -0.95; C 2.57 0.74 -1.15; H 3.01 0.53 -0.17; H 2.49 -0.22 -1.68; H 3.22 1.44 -1.71; C 1.39 2.60 -0.19; H 0.40 3.03 0.02; H 1.87 2.38 0.77; H 1.99 3.31 -0.78; C -0.97 1.80 3.39; H -1.41 2.54 2.71; H -0.06 2.25 3.83; H -1.68 1.60 4.21; C -0.60 0.53 2.63; H -0.17 -0.19 3.37; O 0.32 0.81 1.62; C -1.84 -0.11 1.99; H -2.41 0.67 1.46; H -2.51 -0.59 2.73; N -1.38 -1.10 0.99; C -0.77 -2.27 1.66; H 0.15 -1.96 2.19; H -1.49 -2.70 2.39; H -0.49 -3.01 0.91; C -2.51 -1.56 0.16; H -3.28 -2.04 0.79; H -2.95 -0.71 -0.37; H -2.14 -2.28 -0.58; Cl 1.06 -2.33 -1.06; H -0.32 -1.27 -1.85"}]}, {"whole_spin": "triplet", "tries": 88, "path": "The lowest found, which DFT didn't confirm whole, so it has no rate. A lower one may exist.", "stages": [{"unchecked": "On the potential the free reactants can fall together into the products' complex with no barrier. DFT's check of that failed."}]}], "rates": {"whole_spin": "singlet", "caution": "Some of these results are doubtful; see the notes after them.", "°C": [100, 200, 300, 400], "log10_rate_constant_cm3_per_molecule_and_s": {"ωB97M-V": [-9.4, -9.4, -9.3, -9.3], "PW6B95-D3(BJ)": [-9.4, -9.4, -9.3, -9.3], "PBE0-D3(BJ)": [-9.4, -9.4, -9.3, -9.3], "r²SCAN-D4": [-9.4, -9.4, -9.4, -9.6], "range": [0.0, 0.0, 0.1, 0.3]}, "ωB97M-V_log10_chance_per_collision": [0.0, 0.0, 0.0, -0.1], "ωB97M-V_limited_at_300_°C_by": "the reactants' meeting, so this is only a ceiling, and the need to line up can make the real rate far lower", "ωB97M-V_tunnelling_factor_at_the_highest_saddle": [1.0, 1.0, 1.0, 1.0], "notes_on_the_results": {"caution": ["The triplet path has no rate, and may lie lower."]}}, "doubts": ["Some of these results are doubtful; see the notes after them."], "notes_on_the_results": {"doubts": ["The singlet saddle mixes spins (⟨S²⟩ is 0.62 in ωB97M-V, for 0), so one determinant describes it poorly, and nothing was projected out.", "A complex mixes spins (⟨S²⟩ is 0.50 in ωB97M-V, for 0), so one determinant describes it poorly, and nothing was projected out.", "DFT didn't confirm the potential's lowest saddle for a stage of the singlet path, so the one given is from its next, which was up to 39 kJ/mol higher.", "The rate is the singlet path's, which the products in their lowest spins can reach only by a change of spin. That crossing wasn't calculated, and can make it far slower, unless they can first form in that spin at little cost.", "Its highest saddle lies below the free reactants in electronic energy, where transition-state theory overstates the rate.", "The triplet path has no rate, and may lie lower."]}, "run_times": ["search over shapes, conformers and spins, with the learned potential OrbMol-v2 (39 atoms): 266 s on 16 vCPUs (AMD EPYC).", "ωB97X-D3(BJ) relaxations and vibrations, and single points in four functionals, in PySCF (39 atoms): 8,293 s on 32 vCPUs (AMD EPYC).", "search over shapes, conformers and spins, with the learned potential OrbMol-v2, 3 runs (2 to 21 atoms): 10 to 101 s each on 4 vCPUs (AMD EPYC).", "ωB97X-D3(BJ) relaxations and vibrations, and single points in four functionals, in PySCF (2 atoms): 8 s on 4 vCPUs (AMD EPYC).", "ωB97X-D3(BJ) relaxations and vibrations, and single points in four functionals, in PySCF, 2 runs (20 to 21 atoms): 757 to 7,182 s each on 8 vCPUs (AMD EPYC).", "search for a reaction's path, with the learned potential OrbMol-v2, 2 runs (41 atoms): 2,123 to 3,530 s each on 16 vCPUs (AMD EPYC, Intel Xeon).", "ωB97X-D3(BJ) single points along a path, in PySCF (41 atoms): 7,886 s on 32 vCPUs (Intel Xeon).", "ωB97X-D3(BJ) saddle search and vibrations, and single points in four functionals, in PySCF (41 atoms): 48,931 s on 32 vCPUs (Intel Xeon).", "a repeat in ωB97X-V in PySCF, with no result as it passed its time limit: 60,004 s on 32 vCPUs (Intel Xeon).", "ωB97X-V saddle search and vibrations, and single points in four functionals, in PySCF (41 atoms): 59,150 s on 60 vCPUs (Intel Xeon).", "ωB97X-D3(BJ) relaxation of a complex, its vibrations, and single points in four functionals, in PySCF, 3 runs (41 atoms): 17,085 to 24,728 s each on 32 vCPUs (AMD EPYC, Intel Xeon).", "ωB97X-V relaxation of a complex, its vibrations, and single points in four functionals, in PySCF (41 atoms): 40,186 s on 32 vCPUs (AMD EPYC).", "single points along a path in PySCF, with no result as it passed its time limit: 60,004 s on 32 vCPUs (AMD EPYC).", "single points along a path in PySCF, with no result as it passed its time limit: 60,004 s on 60 vCPUs (Intel Xeon)."]}